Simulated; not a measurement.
{"material": "Cmc2₁ Cs₂Se₃(110) on Immm Na₂PtO₂(011)", "family": "junctions of semiconductors and insulators", "design": {"substrate": "Na2PtO2", "film": "Cs2Se3", "fit": 1}, "method": "One abrupt interface between two stoichiometric slabs in vacuum, at 0 K, with the film strained to the substrate. Indices are on the axes of each space group's standard setting. Each crystal was relaxed beforehand in r²SCAN+rVV10 in VASP. The learned potential PET-MAD ranked its faces and endings, and with D3 chose the arrangement, and but for magnetic metals and some other magnets set the film's thinning and inner displacements and each slab's far face, which DFT holds as they are. r²SCAN+rVV10 in our DFT code (PAW, 480 eV, dipole correction) relaxed up to 6 Å on each side of the interface, and the same atoms of each slab alone, for up to three pairs of endings. The values are those of the pair with the highest work of separation less the cost of its two cuts, which is the potential's less what the bare slabs gain in DFT. Band edges are those of the unstrained bulk crystals in HSE06, plus any spin–orbit shift from r²SCAN in VASP, lined up by the atoms' potentials in each slab's middle, and followed to the interface along any field there.", "check_against_measurements": {"summary": "The valence offsets were compared with published measurements on 103 pairs, whatever face was measured, and the conduction offsets on 40, many of them derived from measured gaps. They were 0.91 and 0.93 eV off (root mean square). Half of the valence offsets were within 0.38 eV, but 19 missed by over 1 eV, and the worst by 3.9 eV. Sorted afterwards, those with a face that is said to be made neutral by a partly filled plane, or with a warning of a field, did no better than predicting no change, and those with a gap of over 6 eV were about 1.2 eV off. The work and the dipole are unchecked. About a fifth of the library was added after this comparison: most of its magnets, ordered alloys and semimetals, every crystal of over 24 atoms, and those with Pr, Nd or a noble gas.", "properties": {"valence offset": {"bar": "missed, with a mean error in a change of 0.92 eV, against a bar of 0.35 and 1.76 for predicting no change", "least_change_taken_as_resolved": "0.95 eV"}, "conduction offset": {"bar": "missed, with a mean error in a change of 0.70 eV, against a bar of 0.35 and 1.42 for predicting no change", "least_change_taken_as_resolved": "0.95 eV"}}}, "known_limit": "Our DFT code often warns that a k-mesh, which is shifted off Γ, lacks the crystal's symmetry. For 107 bulk crystals with that warning, the HSE06 gaps were within 0.1 eV of VASP's. Its effect on the slabs is untested.", "warnings": ["Nothing tests how far the two crystals would react in time, or whether this interface could be grown. Other faces, endings or oxygen contents can give very different values."], "caution": "Some of these results are doubtful; see the notes after them.", "substrate": {"formula": "Na2PtO2", "space_group": "Immm", "lattice_lengths_A": [3.136, 4.539, 9.351], "face": "(011)", "cells_in_the_ending": 1, "outer_planes_before_relaxing": "Na, O at 0.7 Å, Pt at 1.3 Å, O at 1.9 Å", "on_the_relaxed_bare_face": "each element's outermost atom lies at a depth of 0.0 Å for Na, 0.6 Å for O and 1.2 Å for Pt", "hse06_gap_eV": 3.19, "r2scan_rvv10_gap_without_spin_orbit_coupling_eV": 1.97, "spin_orbit_coupling_included": true, "bare_ionisation_energy_eV": 3.05, "bare_electron_affinity_eV": -0.14}, "film": {"formula": "Cs2Se3", "space_group": "Cmc2_1", "lattice_lengths_A": [7.955, 11.486, 8.168], "face": "(110)", "cells_in_the_ending": 1, "outer_planes_before_relaxing": "CsSe, Se at 1.4 Å, CsSe at 2.2 Å", "on_the_relaxed_bare_face": "each element's outermost atom lies at a depth of 0.0 Å for Se and 0.0 Å for Cs", "note": "The lattice lengths are the unstrained crystal's, and the bare levels the strained film's.", "hse06_gap_eV": 1.64, "r2scan_rvv10_gap_without_spin_orbit_coupling_eV": 1.02, "spin_orbit_coupling_included": true, "bare_ionisation_energy_eV": 4.19, "bare_electron_affinity_eV": 2.56}, "fit": "2 cells of Cs₂Se₃(110) on 7 of Na₂PtO₂(011), with [1-10] along [31-1], in 114.1 Å² and 255 atoms; the film is strained by +2.2% and −2.2% in the plane and +0.1% along its normal", "values": {"valence_offset_eV": -0.54, "conduction_offset_eV": -2.09, "work_of_separation_J_per_m2": 0.38, "shortest_distance_across_A": 2.79, "interface_dipole_eV": 0.61, "alignment": "staggered (type II), with the lower conduction edge in Cs₂Se₃ and the higher valence edge in Na₂PtO₂"}, "standard_errors": {}, "definitions": {"valence_offset_eV": "The film's valence edge less the substrate's.", "conduction_offset_eV": "The film's conduction edge less the substrate's.", "work_of_separation_J_per_m2": "The energy to part the interface into two relaxed slabs, with the film still strained.", "shortest_distance_across_A": "The shortest distance between an atom of the substrate and one of the film.", "interface_dipole_eV": "How far joining raises the film's levels against the substrate's, from where a common vacuum level puts them."}, "search": ["the learned potential PET-MAD, with D3's dispersion, relaxed 32 placings, and has a work of separation of 0.47 J/m² for this one", "Na₂PtO₂ ends, before relaxing and in one cell of its face, in Na, O at 0.7 Å, Pt at 1.3 Å, O at 1.9 Å", "Cs₂Se₃ ends, before relaxing and in one cell of its face, in CsSe, Se at 1.4 Å, CsSe at 2.2 Å"], "other_endings": [], "bonding": "shortest distance across 2.79 Å (Se–Na, the film's atom first); contacts within 1.17 times their covalent radii and 0.7 Å of both atoms' shortest: Se–Na 4.4 per nm² at 2.79–3.35 Å, Cs–O 3.5 per nm² at 2.97–3.55 Å, Cs–Na 3.5 per nm² at 3.26–4.21 Å, Cs–Pt 1.8 per nm² at 3.32–3.35 Å", "structure": {"cell_A": [[-4.704, -5.197, 0.0], [12.544, -10.394, 0.0], [0.0, 0.0, 60.48]], "symbols": "Na O Pt O Na Na O Pt O Na Na O Pt O Na Na O Pt O Na Na O Pt O Na Na O Pt O Na Na O Pt O Na Na O Pt O Na Na O Pt O Na Na O Pt O Na Na O Pt O Na Na O Pt O Na Na O Pt O Na Na O Pt O Na Na O Pt O Na Na O Pt O Na Na O Pt O Na Na O Pt O Na Na O Pt O Na Na O Pt O Na Na O Pt O Na Na O Pt O Na Na O Pt O Na Na O Pt O Na Na O Pt O Na Na O Pt O Na Na O Pt O Na Na O Pt O Na Na O Pt O Na Na O Pt O Na Na O Pt O Na Na O Pt O Na Na O Pt O Na Na O Pt O Na Na O Pt O Na Cs Se Se Cs Se Se Cs Se Se Cs Cs Se Se Cs Se Se Cs Se Se Cs Cs Se Se Cs Se Se Cs Se Se Cs Cs Se Se Cs Se Se Cs Se Se Cs Cs Se Se Cs Se Se Cs Se Se Cs Cs Se Se Cs Se Se Cs Se Se Cs Cs Se Se Cs Se Se Cs Se Se Cs Cs Se Se Cs Se Se Cs Se Se Cs", "substrate_atoms": 175, "positions_from_the_learned_potential_A": [[0.0, -5.18, 7.44], [-1.57, -3.69, 8.06], [-0.0, -2.52, 8.67], [10.97, -11.72, 9.25], [-1.58, -4.96, 10.01], [-1.57, -1.99, 11.44], [-0.0, -0.44, 12.18], [-0.0, -4.45, 12.76], [-1.57, -3.26, 13.34], [-0.0, -1.72, 14.08], [-1.57, -3.96, 15.52], [-0.0, -2.42, 16.26], [10.98, -11.63, 16.84], [-0.0, -0.04, 17.42], [-0.0, -3.7, 18.16], [0.0, -0.74, 19.6], [0.0, -4.41, 20.35], [-1.57, -3.22, 20.92], [0.0, -2.04, 21.51], [10.97, -10.87, 22.25], [0.02, -2.72, 23.72], [10.99, -11.54, 24.41], [-1.56, -5.18, 25.06], [0.01, -4.01, 25.67], [-1.58, -2.5, 26.26], [4.7, -10.38, 7.44], [3.13, -8.88, 8.06], [4.7, -7.71, 8.67], [3.13, -6.53, 9.25], [3.13, -10.16, 10.01], [3.13, -7.19, 11.44], [4.7, -5.64, 12.18], [4.7, -9.65, 12.76], [3.14, -8.45, 13.34], [4.7, -6.92, 14.08], [3.14, -9.16, 15.52], [4.7, -7.62, 16.26], [3.14, -6.43, 16.84], [4.7, -5.24, 17.42], [4.7, -8.9, 18.16], [4.7, -5.94, 19.6], [4.7, -9.6, 20.35], [3.14, -8.41, 20.92], [4.7, -7.23, 21.49], [3.14, -5.67, 22.23], [4.69, -7.92, 23.66], [3.12, -6.32, 24.35], [3.13, -10.39, 24.95], [4.67, -9.23, 25.61], [3.11, -7.59, 26.18], [3.14, -5.18, 7.44], [1.57, -3.69, 8.06], [-1.57, -7.71, 8.67], [1.56, -1.33, 9.25], [1.56, -4.96, 10.01], [1.57, -1.99, 11.44], [-1.57, -5.64, 12.18], [3.14, -4.45, 12.76], [1.57, -3.26, 13.34], [-1.57, -6.92, 14.08], [1.57, -3.96, 15.52], [-1.57, -7.62, 16.26], [-3.14, -6.43, 16.84], [-1.57, -5.24, 17.42], [3.14, -3.7, 18.16], [-1.57, -5.94, 19.6], [3.14, -4.41, 20.35], [1.57, -3.22, 20.92], [-1.57, -7.23, 21.5], [-3.14, -5.68, 22.27], [3.15, -2.69, 23.68], [-3.12, -6.37, 24.48], [1.57, -5.16, 24.99], [3.15, -3.98, 25.51], [1.65, -2.59, 26.37], [-3.14, -5.18, 7.44], [7.84, -14.08, 8.06], [9.4, -12.91, 8.67], [7.84, -11.72, 9.25], [7.83, -15.36, 10.01], [7.84, -12.39, 11.44], [9.41, -10.84, 12.18], [-3.14, -4.45, 12.76], [7.84, -13.65, 13.34], [9.41, -12.12, 14.08], [7.84, -14.35, 15.52], [9.41, -12.82, 16.26], [7.84, -11.63, 16.84], [9.41, -10.44, 17.42], [-3.14, -3.7, 18.16], [9.41, -11.14, 19.6], [-3.14, -4.41, 20.35], [7.84, -13.61, 20.92], [9.41, -12.43, 21.49], [7.84, -10.87, 22.24], [9.41, -13.09, 23.69], [7.85, -11.51, 24.39], [7.85, -15.55, 24.96], [-3.15, -3.99, 25.61], [7.87, -12.71, 26.29], [7.84, -10.38, 7.44], [6.27, -8.88, 8.06], [7.84, -7.71, 8.67], [6.27, -6.53, 9.25], [6.26, -10.16, 10.01], [6.27, -7.19, 11.44], [3.14, -10.84, 12.18], [7.84, -9.65, 12.76], [6.27, -8.45, 13.34], [7.84, -6.92, 14.08], [6.27, -9.16, 15.52], [7.84, -7.62, 16.26], [6.27, -6.43, 16.84], [3.14, -10.44, 17.42], [7.84, -8.9, 18.16], [3.14, -11.14, 19.6], [7.84, -9.6, 20.35], [6.27, -8.41, 20.92], [7.84, -7.23, 21.49], [6.26, -5.67, 22.24], [7.86, -7.91, 23.67], [6.27, -6.37, 24.39], [6.26, -10.37, 24.99], [7.82, -9.16, 25.56], [6.19, -7.73, 26.22], [1.57, -10.38, 7.44], [-0.0, -8.88, 8.06], [1.57, -7.71, 8.67], [-0.0, -6.53, 9.25], [4.7, -4.96, 10.01], [-0.0, -7.19, 11.44], [1.57, -5.64, 12.18], [1.57, -9.65, 12.76], [-0.0, -8.45, 13.34], [1.57, -6.92, 14.08], [4.7, -3.96, 15.52], [1.57, -7.62, 16.26], [-0.0, -6.43, 16.84], [1.57, -5.24, 17.42], [1.57, -8.9, 18.16], [1.57, -5.94, 19.6], [1.57, -9.6, 20.35], [-0.0, -8.41, 20.92], [1.56, -7.23, 21.49], [0.01, -5.67, 22.29], [1.53, -7.9, 23.68], [-0.0, -6.38, 24.52], [4.71, -5.14, 24.92], [1.59, -9.2, 25.57], [0.0, -7.79, 26.45], [10.98, -10.38, 7.44], [9.41, -8.88, 8.06], [6.27, -12.91, 8.67], [4.7, -11.72, 9.25], [9.4, -10.16, 10.01], [4.7, -12.39, 11.44], [6.27, -10.84, 12.18], [10.98, -9.65, 12.76], [9.41, -8.45, 13.34], [6.27, -12.12, 14.08], [9.41, -9.16, 15.52], [6.27, -12.82, 16.26], [4.7, -11.63, 16.84], [6.27, -10.44, 17.42], [6.27, -14.1, 18.16], [6.27, -11.14, 19.6], [10.98, -9.6, 20.35], [9.41, -8.41, 20.92], [6.27, -12.43, 21.49], [4.71, -10.88, 22.27], [6.28, -13.1, 23.68], [4.71, -11.59, 24.48], [9.42, -10.32, 24.96], [11.02, -9.17, 25.58], [4.73, -13.01, 26.38], [0.75, -6.22, 52.96], [2.38, -2.97, 53.04], [-2.49, -6.28, 51.62], [11.13, -10.0, 50.98], [9.4, -13.17, 50.72], [-1.08, -6.73, 49.76], [0.4, -3.46, 49.72], [8.83, -11.78, 48.87], [10.87, -11.56, 47.65], [-3.05, -4.6, 47.47], [-0.89, -8.22, 46.5], [0.52, -4.83, 46.36], [0.49, -2.81, 45.11], [9.4, -11.71, 44.37], [7.76, -15.01, 44.17], [1.96, -3.23, 43.28], [-1.21, -5.21, 43.1], [7.18, -13.61, 42.33], [9.22, -13.39, 41.1], [0.0, -1.23, 40.93], [2.16, -4.86, 39.95], [-1.14, -6.66, 39.82], [-1.16, -4.64, 38.56], [7.75, -13.53, 37.82], [10.81, -11.64, 37.63], [0.31, -5.06, 36.73], [1.84, -1.84, 36.56], [10.23, -10.24, 35.79], [7.56, -15.22, 34.56], [-1.65, -3.06, 34.38], [0.51, -6.68, 33.41], [1.91, -3.29, 33.27], [1.9, -1.58, 31.55], [10.75, -10.25, 31.41], [9.3, -13.63, 31.22], [-1.81, -7.47, 29.42], [-0.03, -4.28, 29.95], [8.2, -12.14, 29.74], [9.62, -11.15, 28.05], [-4.12, -4.96, 28.32], [7.02, -11.41, 52.96], [8.65, -8.16, 53.04], [3.78, -11.48, 51.62], [4.86, -4.8, 50.98], [3.13, -7.98, 50.72], [5.19, -11.93, 49.76], [6.67, -8.65, 49.72], [2.55, -6.58, 48.87], [4.6, -6.37, 47.65], [3.23, -9.79, 47.47], [5.38, -13.42, 46.5], [6.79, -10.03, 46.36], [6.76, -8.01, 45.11], [3.13, -6.51, 44.37], [1.49, -9.81, 44.17], [8.24, -8.43, 43.28], [5.06, -10.41, 43.1], [0.91, -8.41, 42.33], [2.94, -8.19, 41.1], [6.28, -6.42, 40.93], [8.43, -10.05, 39.95], [5.13, -11.86, 39.82], [5.11, -9.83, 38.56], [1.48, -8.34, 37.82], [4.54, -6.44, 37.63], [6.58, -10.26, 36.73], [8.11, -7.04, 36.56], [3.96, -5.04, 35.79], [1.29, -10.02, 34.56], [4.62, -8.25, 34.38], [6.78, -11.88, 33.41], [8.18, -8.49, 33.27], [3.42, -11.68, 31.99], [4.58, -4.83, 31.34], [3.02, -8.13, 31.14], [5.0, -12.16, 30.24], [6.67, -8.94, 29.91], [2.55, -6.76, 29.24], [4.57, -6.17, 28.1], [3.08, -10.07, 28.3]], "relaxed_positions_A": [[0.0, -5.18, 7.44], [-1.57, -3.69, 8.06], [-0.0, -2.52, 8.67], [10.97, -11.72, 9.25], [-1.58, -4.96, 10.01], [-1.57, -1.99, 11.44], [0.0, -0.44, 12.18], [0.0, -4.45, 12.76], [-1.57, -3.26, 13.34], [0.0, -1.72, 14.08], [-1.57, -3.96, 15.52], [0.0, -2.42, 16.26], [10.98, -11.63, 16.84], [0.0, -0.04, 17.42], [0.0, -3.7, 18.16], [0.0, -0.74, 19.6], [0.0, -4.41, 20.35], [-1.57, -3.22, 20.92], [0.0, -2.04, 21.51], [10.97, -10.88, 22.25], [0.02, -2.75, 23.71], [10.97, -11.56, 24.42], [-1.57, -5.21, 25.1], [0.01, -4.03, 25.71], [-1.59, -2.52, 26.24], [4.7, -10.38, 7.44], [3.13, -8.88, 8.06], [4.7, -7.71, 8.67], [3.13, -6.53, 9.25], [3.13, -10.16, 10.01], [3.13, -7.19, 11.44], [4.7, -5.64, 12.18], [4.7, -9.65, 12.76], [3.14, -8.45, 13.34], [4.7, -6.92, 14.08], [3.14, -9.16, 15.52], [4.7, -7.62, 16.26], [3.14, -6.43, 16.84], [4.7, -5.24, 17.42], [4.7, -8.9, 18.16], [4.7, -5.94, 19.6], [4.7, -9.6, 20.35], [3.14, -8.41, 20.92], [4.7, -7.23, 21.49], [3.14, -5.67, 22.23], [4.69, -7.95, 23.66], [3.13, -6.34, 24.36], [3.13, -10.43, 25.0], [4.67, -9.26, 25.64], [3.1, -7.62, 26.16], [3.14, -5.18, 7.44], [1.57, -3.69, 8.06], [-1.57, -7.71, 8.67], [1.56, -1.33, 9.25], [1.56, -4.96, 10.01], [1.57, -1.99, 11.44], [-1.57, -5.64, 12.18], [3.14, -4.45, 12.76], [1.57, -3.26, 13.34], [-1.57, -6.92, 14.08], [1.57, -3.96, 15.52], [-1.57, -7.62, 16.26], [-3.14, -6.43, 16.84], [-1.57, -5.24, 17.42], [3.14, -3.7, 18.16], [-1.57, -5.94, 19.6], [3.14, -4.41, 20.35], [1.57, -3.22, 20.92], [-1.57, -7.22, 21.5], [-3.14, -5.68, 22.27], [3.15, -2.72, 23.67], [-3.12, -6.4, 24.48], [1.57, -5.19, 25.03], [3.15, -4.0, 25.53], [1.64, -2.59, 26.32], [-3.14, -5.18, 7.44], [7.84, -14.08, 8.06], [9.4, -12.91, 8.67], [7.84, -11.72, 9.25], [7.83, -15.36, 10.01], [7.84, -12.39, 11.44], [9.41, -10.84, 12.18], [-3.14, -4.45, 12.76], [7.84, -13.65, 13.34], [9.41, -12.12, 14.08], [7.84, -14.35, 15.52], [9.41, -12.82, 16.26], [7.84, -11.63, 16.84], [9.41, -10.44, 17.42], [-3.14, -3.7, 18.16], [9.41, -11.14, 19.6], [-3.14, -4.41, 20.35], [7.84, -13.61, 20.92], [9.41, -12.43, 21.5], [7.84, -10.87, 22.24], [9.4, -13.12, 23.68], [7.85, -11.53, 24.4], [7.84, -15.59, 25.01], [-3.15, -4.01, 25.64], [7.85, -12.74, 26.28], [7.84, -10.38, 7.44], [6.27, -8.88, 8.06], [7.84, -7.71, 8.67], [6.27, -6.53, 9.25], [6.26, -10.16, 10.01], [6.27, -7.19, 11.44], [3.14, -10.84, 12.18], [7.84, -9.65, 12.76], [6.27, -8.45, 13.34], [7.84, -6.92, 14.08], [6.27, -9.16, 15.52], [7.84, -7.62, 16.26], [6.27, -6.43, 16.84], [3.14, -10.44, 17.42], [7.84, -8.9, 18.16], [3.14, -11.14, 19.6], [7.84, -9.6, 20.35], [6.27, -8.41, 20.92], [7.84, -7.23, 21.5], [6.26, -5.68, 22.25], [7.85, -7.94, 23.67], [6.26, -6.4, 24.4], [6.27, -10.39, 25.03], [7.82, -9.18, 25.59], [6.18, -7.74, 26.23], [1.57, -10.38, 7.44], [-0.0, -8.88, 8.06], [1.57, -7.71, 8.67], [-0.0, -6.53, 9.25], [4.7, -4.96, 10.01], [-0.0, -7.19, 11.44], [1.57, -5.64, 12.18], [1.57, -9.65, 12.76], [0.0, -8.45, 13.34], [1.57, -6.92, 14.08], [4.7, -3.96, 15.52], [1.57, -7.62, 16.26], [0.0, -6.43, 16.84], [1.57, -5.24, 17.42], [1.57, -8.9, 18.16], [1.57, -5.94, 19.6], [1.57, -9.6, 20.35], [0.0, -8.41, 20.92], [1.57, -7.23, 21.5], [0.01, -5.68, 22.29], [1.53, -7.94, 23.68], [-0.01, -6.4, 24.53], [4.71, -5.18, 24.97], [1.59, -9.23, 25.61], [-0.0, -7.79, 26.41], [10.98, -10.38, 7.44], [9.41, -8.88, 8.06], [6.27, -12.91, 8.67], [4.7, -11.72, 9.25], [9.4, -10.16, 10.01], [4.7, -12.39, 11.44], [6.27, -10.84, 12.18], [10.98, -9.65, 12.76], [9.41, -8.45, 13.34], [6.27, -12.12, 14.08], [9.41, -9.16, 15.52], [6.27, -12.82, 16.26], [4.7, -11.63, 16.84], [6.27, -10.44, 17.42], [6.27, -14.1, 18.16], [6.27, -11.14, 19.6], [10.98, -9.6, 20.35], [9.41, -8.41, 20.92], [6.27, -12.43, 21.5], [4.71, -10.89, 22.27], [6.28, -13.13, 23.68], [4.71, -11.62, 24.47], [9.42, -10.35, 25.01], [11.02, -9.19, 25.62], [4.72, -12.99, 26.35], [0.79, -6.24, 53.0], [2.42, -2.99, 53.07], [-2.45, -6.31, 51.65], [11.18, -10.03, 51.01], [9.45, -13.2, 50.75], [-1.04, -6.76, 49.79], [0.44, -3.48, 49.75], [8.87, -11.81, 48.9], [10.91, -11.59, 47.68], [-3.0, -4.62, 47.51], [-0.85, -8.25, 46.53], [0.56, -4.86, 46.39], [0.53, -2.84, 45.14], [9.45, -11.73, 44.4], [7.81, -15.03, 44.2], [2.01, -3.26, 43.31], [-1.16, -5.24, 43.14], [7.22, -13.64, 42.36], [9.26, -13.42, 41.13], [0.05, -1.25, 40.96], [2.2, -4.88, 39.98], [-1.1, -6.69, 39.85], [-1.12, -4.66, 38.59], [7.79, -13.56, 37.85], [10.86, -11.66, 37.66], [0.35, -5.09, 36.77], [1.89, -1.87, 36.59], [10.27, -10.27, 35.82], [7.6, -15.25, 34.59], [-1.61, -3.08, 34.42], [0.55, -6.71, 33.44], [1.95, -3.32, 33.3], [1.88, -1.52, 31.7], [10.78, -10.26, 31.41], [9.34, -13.68, 31.3], [-1.75, -7.36, 29.62], [0.03, -4.21, 29.86], [8.22, -12.17, 29.82], [9.57, -11.21, 28.07], [-4.11, -4.94, 28.3], [7.06, -11.44, 53.0], [8.7, -8.19, 53.07], [3.83, -11.5, 51.65], [4.9, -4.83, 51.01], [3.18, -8.0, 50.75], [5.23, -11.96, 49.79], [6.71, -8.68, 49.75], [2.6, -6.61, 48.9], [4.64, -6.39, 47.68], [3.27, -9.82, 47.51], [5.43, -13.45, 46.53], [6.83, -10.06, 46.39], [6.8, -8.03, 45.14], [3.17, -6.54, 44.4], [1.53, -9.84, 44.2], [8.28, -8.46, 43.31], [5.11, -10.44, 43.14], [0.95, -8.44, 42.36], [2.99, -8.22, 41.13], [6.32, -6.45, 40.96], [8.48, -10.08, 39.98], [5.18, -11.89, 39.85], [5.15, -9.86, 38.59], [1.52, -8.36, 37.85], [4.58, -6.47, 37.66], [6.62, -10.29, 36.77], [8.16, -7.07, 36.59], [4.0, -5.07, 35.82], [1.33, -10.05, 34.59], [4.67, -8.28, 34.42], [6.82, -11.91, 33.44], [8.23, -8.52, 33.3], [3.44, -11.69, 32.05], [4.61, -4.84, 31.37], [3.09, -8.19, 31.26], [4.99, -12.18, 30.29], [6.65, -8.95, 29.93], [2.52, -6.85, 29.37], [4.44, -6.17, 28.13], [3.02, -10.09, 28.3]], "largest_force_eV_per_A": 0.051}, "notes_on_the_results": {"warnings": ["The joined cell has rearranged, moving an atom of Se in Cs₂Se₃ by 1.3 Å, and another search could end elsewhere."]}, "run_times": ["structure search with the learned potential PET-MAD and D3 (255 atoms): 372 s on 16 vCPUs (AMD EPYC).", "r²SCAN+rVV10 potentials and edges of a bulk crystal in our DFT code, 2 runs (5 to 10 atoms): 5 to 11 s each on 16 vCPUs (AMD EPYC, Intel Xeon).", "HSE06 band edges of a bulk crystal in our DFT code, 2 runs (5 to 10 atoms): 7 to 37 s each on 16 vCPUs (AMD EPYC, Intel Xeon).", "r²SCAN+rVV10 relaxation of a slab in our DFT code, 3 runs (80 to 255 atoms): 154 to 1,320 s each on 16 vCPUs (AMD EPYC, Intel Xeon).", "r²SCAN+rVV10 single point of a slab in our DFT code (255 atoms): 824 s on 60 vCPUs (Intel Xeon).", "r²SCAN+rVV10 single point of a slab in our DFT code, 2 runs (80 to 175 atoms): 64 to 207 s each on 16 vCPUs (AMD EPYC, Intel Xeon)."]}